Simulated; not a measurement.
{"formula": "LaAt4", "space_group": "P-1", "property": "relaxed structure and formation energy", "method": {"name": "r²SCAN+rVV10", "program": "our DFT code", "known_error": "On layered crystals in our tests, it missed measured formation enthalpies by 0.08 eV per atom and volumes by 1.9% on average."}, "notes": ["The values with spin–orbit coupling rest on a further run, with no atom moved. All the others leave it out. In our tests on six compounds, our DFT code and VASP differed by 0.01 eV per atom on average in the coupling's effect on the formation energy.", "The hull is built from a list of measured and predicted phases of these elements, in the same method. Most of those were relaxed by a learned potential and then loosely by DFT, which in a few left the potential's cell as it was.", "A label such as At1 counts that element's sites, in the structure's order.", "Our list of phases has no other structure of this formula, so none was compared.", "Nearly all the compounds of At from which the hull is built are copies of like elements' compounds, so a missing competing phase is likelier than usual.", "Spin–orbit coupling, left out unless a result names it, is strong in At. In our r²SCAN tests it raised four astatides' formation energies by 0.2 eV per At atom, lowered KAtF₄'s by as much, and narrowed the astatides' gaps by up to 0.9 eV.", "Astatine has no stable isotope, so this crystal is radioactive.", "The gap in r²SCAN+rVV10 is typically 20 to 30% too narrow, by our tests.", "With spin–orbit coupling a gap in r²SCAN+rVV10 is usually too narrow, so it needn't be nearer the real one than the gap without."], "values": {"formation_energy_eV_per_atom": -1.166, "energy_above_hull_meV_per_atom": 28, "band_gap_eV": 1.55, "gap_is_direct": false, "least_direct_gap_eV": 1.58, "density_g_per_cm3": 7.08, "volume_Å3_per_atom": 45.95, "magnetic_order": "none", "formation_energy_with_spin_orbit_eV_per_atom": -1.05, "band_gap_with_spin_orbit_eV": 1.17, "least_direct_gap_with_spin_orbit_eV": 1.24, "dimensions_of_bonding": 2, "is_polar": false, "nearest_neighbours_Å": {"At–At": 3.05, "La–At": 3.23}, "neighbours": {"La": "8 At at 3.23 to 3.72 Å", "At1": "1 At at 3.32 Å and 2 La at 3.38 and 3.39 Å", "At2": "2 La at 3.23 and 3.32 Å (100° apart)", "At3": "2 At at 3.05 and 3.32 Å (172° apart) and 2 La at 3.69 and 3.72 Å", "At4": "2 La at 3.23 and 3.34 Å (100° apart)"}, "lowest_mixture_of_other_formulas": [{"formula": "LaAt3", "space_group": "Cmcm", "share_of_atoms": 0.8, "formation_energy_eV_per_atom": -1.492, "structure_is_by_analogy": true}, {"formula": "At", "share_of_atoms": 0.2}], "energy_above_that_mixture_meV_per_atom": 28}, "structure": {"cell": {"a": 7.991, "b": 8.548, "c": 8.361, "alpha": 68.05, "beta": 69.77, "gamma": 62.54}, "sites": [["La", "2i", 0.1486, 0.1999, 0.0034], ["At", "2i", 0.0963, 0.5835, 0.6695], ["At", "2i", 0.1595, 0.9986, 0.7389], ["At", "2i", 0.3192, 0.4685, 0.1211], ["At", "2i", 0.4153, 0.8579, 0.261]], "relaxed_in": "r²SCAN+rVV10", "before_relaxation": {"source": "a guess, made by putting other elements into another crystal's structure, with its cell estimated from like compounds, by learned potentials and a fit to DFT's volumes", "space_group": "P-1", "cell": {"a": 7.979, "b": 8.505, "c": 8.678, "alpha": 71.95, "beta": 74.28, "gamma": 62.96}, "sites": [["La", "2i", 0.1543, 0.193, 0.0022], ["At", "2i", 0.0737, 0.5738, 0.6908], ["At", "2i", 0.144, 0.9909, 0.7404], ["At", "2i", 0.3271, 0.4733, 0.1142], ["At", "2i", 0.4278, 0.8653, 0.2607]]}}, "notes_on_the_results": {"notes": ["DFT reaches this structure both by itself and after a learned potential has taken the relaxation's first steps. No distortion of lower symmetry was looked for, except any that an order of spins or orbitals brings, so the crystal may be unstable against one.", "The strongest bonds, judged by their lengths, form layers, and the shortest contact between those is At–At at 4.14 Å.", "The formation energy is relative to double hcp La and solid At₂ (a calculated form, as the solid has never been made).", "No moments survive from a start with parallel spins.", "The band gap is indirect, from a point near k = (0, 0.17, 0.38) to a point near k = (0.24, 0.08, −0.06). At their nearest, the two edges' k-points lie 0.27 Å⁻¹ apart. The least direct gap lies at a point near k = (−0.02, 0.23, 0.41). Here k is in the reciprocal axes of the conventional cell."]}, "run_times": {"relaxation_and_ground_state": ["The learned potential PET-MAD, first guess at the structure, which DFT may not use (10 atoms): 22 s on 4 vCPUs (Intel Xeon).", "Our DFT code, r²SCAN+rVV10 single point, 2 runs (10 atoms, 3×3×3 k-mesh, spin-polarised): 28 to 56 s each on 16 vCPUs.", "Our DFT code, r²SCAN+rVV10 single point (10 atoms, 3×3×3 k-mesh): 70 s on 4 vCPUs (Intel Xeon).", "Our DFT code, r²SCAN+rVV10 relaxation, unconverged (10 atoms, 3×3×3 k-mesh, 30 steps): 7.8 min on 16 vCPUs (Intel Xeon).", "Our DFT code, r²SCAN+rVV10 relaxation, 4 runs (10 atoms): from 54 s (3×3×3 k-mesh, 2 steps) to 2.7 min (18 k-points, 11 steps) on 16 vCPUs, summing to 6.5 min.", "Our DFT code, r²SCAN+rVV10 single point with band energies, 3 runs (10 atoms, 3×3×3 k-mesh): from 12 s (bands at 30 k-points) to 53 s (bands at 106 k-points) on 16 vCPUs, summing to 78 s.", "Our DFT code, r²SCAN+rVV10+SOC single point with band energies, 2 runs (10 atoms, 3×3×3 k-mesh): 78 s (bands at 16 k-points) and 51 min (with a search for the band edges over many further k-points) on 16 vCPUs.", "Together these used 19 vCPU-hours."]}}